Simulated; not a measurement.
{"property": "energy of slip along a plane", "host": "CuAu", "host_structure": "L1₀", "slip": "slip by 1/2[1 0 -1] on (1 1 1)", "series": ["The slip by 1/2[1 0 -1] on (1 1 1) in L1₀ crystals", "Slip in L1₀ CuAu"], "definition": "It's the generalised stacking-fault energy: the excess over the perfect crystal, for each unit of area, as the crystal above a plane slips on that below. Its highest value is the unstable fault energy, and isn't a dislocation's Peierls barrier. On the straight path the atoms and the cell relax only along the normal. On the free path they also relax sideways, at right angles to the vector. No atom relaxes along the vector, and the plane keeps its smallest cell, so a lower route may exist.", "method": "r²SCAN, with plane waves and PAW, in a leaning periodic cell of 20 atoms with no vacuum, and one slip plane in its 22 Å. The learned potential PET-MAD mapped 99 shifts, up to 0.9 Å to either side of the straight path. Its lowest route gave the free path's starts. The plane waves faded out smoothly about a cutoff of 450 eV, with Gaussian smearing of 0.2 eV, and energies are taken to zero width. It was relaxed on 12×7×1 k-points, and its energy is on 20×12×2. The DFT code's search for lower electronic states ran on each final structure, and included magnetic ones. PBEsol, RPBE and LDA repeated the highest points and the end as single points on r²SCAN's structures, at 360, 360 and 360 eV. The structures were scaled by 0.993 for PBEsol, 1.021 for RPBE and 0.982 for LDA, which brings the pure host to that functional's own volume. There is no spin–orbit coupling, and no vibration or temperature. Neighbours are listed out to 3.28 Å, or to 1.22 times the nearest one's distance if that is more.", "known_errors": "The energy of slip hasn't been checked against measurements. Cells half as long again moved six curves' tops by 0.3% on average. A search on a wider grid, with about four times the points, found no lower unbroken path for any of 20 curves drawn at random.", "geometry_r2SCAN": {"vector_in_the_printed_cells_ang": [-1.432, -2.277, 0.0], "its_length_ang": 2.69, "gap_between_the_atomic_planes_ang": 2.227}, "straight_path": {"highest_energy_mJ_per_m2": {"r2SCAN": 263, "PBEsol": 302, "RPBE": 226, "LDA": 316}, "agreement": "The methods agree on the sign. They span 90, or 33% of their mean size.", "its_share_of_the_vector": 0.5, "steepest_slope_r2SCAN_GPa": 3.3, "curve_r2SCAN": {"share_of_the_vector": [0.1, 0.2, 0.3, 0.4, 0.5, 0.6, 0.7, 0.8, 0.9, 1.0], "energy_mJ_per_m2": [32.8, 112, 194, 247, 263, 249, 213, 171, 153, 178], "restoring_stress_GPa": [2.37, 3.3, 2.62, 1.25, -0.03, -1.04, -1.59, -1.41, 0.18, 2.5], "expansion_along_the_normal_ang": [0.03, 0.08, 0.12, 0.16, 0.16, 0.14, 0.11, 0.08, 0.05, 0.05], "shortest_distance_across_the_plane_ang": ["Cu–Au 2.61", "Au–Cu 2.57", "Au–Cu 2.56", "Au–Cu 2.57", "Cu–Au 2.58", "Au–Cu 2.59", "Cu–Au 2.62", "Cu–Cu 2.61", "Cu–Cu 2.56", "Cu–Cu 2.57"]}, "at_the_highest_point_r2SCAN": {"on_the_coarser_mesh_mJ_per_m2": 274, "nearest_inequivalent_atoms": [{"element": "Au", "height_ang": 1.17, "neighbours_ang": "1 Cu at 2.575, 6 Cu at 2.690, 2 Au at 2.864, 1 Au at 2.887, 1 Au at 2.946, 1 Cu at 3.276", "bader_charge_e": -0.35}, {"element": "Cu", "height_ang": 1.19, "neighbours_ang": "1 Au at 2.575, 6 Au at 2.691, 1 Cu at 2.844, 2 Cu at 2.864, 1 Cu at 2.986, 1 Au at 3.276", "bader_charge_e": 0.34}, {"element": "Cu", "height_ang": 3.39, "neighbours_ang": "6 Au at 2.690, 2 Au at 2.705, 1 Cu at 2.844, 2 Cu at 2.864, 1 Cu at 2.879", "bader_charge_e": 0.36}, {"element": "Au", "height_ang": 3.42, "neighbours_ang": "2 Cu at 2.681, 6 Cu at 2.692, 1 Au at 2.856, 2 Au at 2.864, 1 Au at 2.887", "bader_charge_e": -0.36}], "cell_ang": [[2.864, 0.0, 0.0], [0.0, 4.555, 0.0], [-0.716, -0.933, 22.432]], "atoms_ang": ["Cu 0.000 2.753 1.051", "Au 1.432 0.476 1.051", "Cu 0.000 0.952 3.279", "Au 1.432 3.229 3.275", "Cu 0.000 3.706 5.503", "Au 1.432 1.428 5.504", "Cu 0.000 1.904 7.749", "Au 1.432 4.182 7.720", "Cu 0.000 0.103 9.950", "Au 1.432 2.380 9.975", "Cu 2.148 1.718 12.358", "Au 0.716 3.995 12.333", "Cu 2.148 -0.084 14.559", "Au 0.716 2.194 14.589", "Cu 2.148 2.670 16.805", "Au 0.716 0.392 16.804", "Cu 2.148 0.868 19.030", "Au 0.716 3.146 19.033", "Cu 2.148 3.622 21.257", "Au 0.716 1.344 21.258"]}}, "free_path": {"highest_energy_mJ_per_m2": {"r2SCAN": 204, "PBEsol": 223, "RPBE": 171, "LDA": 235}, "agreement": "The methods agree on the sign. They span 64, or 31% of their mean size.", "its_share_of_the_vector": 0.65, "curve_r2SCAN": {"share_of_the_vector": [0.1, 0.2, 0.3, 0.4, 0.5, 0.6, 0.65, 0.7, 0.8, 0.9, 1.0], "energy_mJ_per_m2": [9.9, 18.1, 20.5, 57.0, 140, 197, 204, 196, 151, 118, 171], "restoring_stress_GPa": [0.58, 0.1, 0.42, 2.63, 3.05, 0.98, -0.22, -1.17, -2.06, 0.07, 3.43], "expansion_along_the_normal_ang": [0.02, 0.02, 0.01, 0.03, 0.07, 0.1, 0.1, 0.1, 0.07, 0.04, 0.05], "move_to_the_side_ang": [0.11, 0.31, 0.49, 0.57, 0.45, 0.27, 0.17, 0.09, -0.06, -0.13, -0.04], "shortest_distance_across_the_plane_ang": ["Cu–Au 2.66", "Cu–Au 2.67", "Cu–Au 2.69", "Cu–Cu 2.64", "Cu–Cu 2.59", "Cu–Cu 2.62", "Cu–Au 2.63", "Cu–Au 2.63", "Cu–Au 2.63", "Cu–Cu 2.63", "Cu–Cu 2.54"]}, "at_the_highest_point_r2SCAN": {"on_the_coarser_mesh_mJ_per_m2": 218, "nearest_inequivalent_atoms": [{"element": "Cu", "height_ang": -3.37, "neighbours_ang": "1 Au at 2.650, 1 Au at 2.677, 1 Au at 2.685, 4 Au at 2.691, 1 Au at 2.704, 1 Cu at 2.852, 2 Cu at 2.864, 1 Cu at 2.905", "bader_charge_e": 0.36}, {"element": "Au", "height_ang": -3.35, "neighbours_ang": "1 Cu at 2.677, 3 Cu at 2.689, 1 Cu at 2.695, 1 Cu at 2.704, 2 Cu at 2.721, 1 Au at 2.858, 2 Au at 2.864, 1 Au at 2.873", "bader_charge_e": -0.35}, {"element": "Au", "height_ang": -1.16, "neighbours_ang": "1 Cu at 2.634, 1 Cu at 2.641, 1 Cu at 2.650, 3 Cu at 2.692, 1 Cu at 2.742, 1 Au at 2.820, 1 Au at 2.858, 2 Au at 2.864", "bader_charge_e": -0.34}, {"element": "Cu", "height_ang": -1.09, "neighbours_ang": "1 Au at 2.632, 1 Au at 2.641, 1 Cu at 2.643, 2 Au at 2.692, 2 Au at 2.721, 1 Au at 2.742, 2 Cu at 2.864, 1 Cu at 2.905", "bader_charge_e": 0.33}, {"element": "Cu", "height_ang": 1.16, "neighbours_ang": "1 Au at 2.634, 1 Au at 2.642, 1 Cu at 2.643, 2 Au at 2.692, 1 Au at 2.717, 1 Au at 2.722, 1 Au at 2.741, 2 Cu at 2.864, 1 Cu at 2.904", "bader_charge_e": 0.33}], "cell_ang": [[2.864, 0.0, 0.0], [0.0, 4.555, 0.0], [-0.789, -1.364, 22.374]], "atoms_ang": ["Cu 0.003 2.751 1.063", "Au 1.436 0.474 1.061", "Cu -0.001 0.953 3.286", "Au 1.429 3.231 3.288", "Cu -0.004 3.708 5.523", "Au 1.428 1.431 5.507", "Cu 0.000 1.904 7.732", "Au 1.420 -0.366 7.750", "Cu -0.008 0.108 10.014", "Au 1.472 2.355 9.941", "Cu 2.095 1.274 12.260", "Au 0.616 3.581 12.331", "Cu 2.088 -0.522 14.542", "Au 0.667 1.748 14.523", "Cu 2.092 2.229 16.749", "Au 0.659 -0.049 16.766", "Cu 2.089 0.429 18.987", "Au 0.659 2.705 18.984", "Cu 2.085 3.185 21.209", "Au 0.652 0.908 21.212"]}}, "straight_path's_end": "It still bears a restoring stress of +2.5 GPa in r²SCAN, so it isn't at a minimum, and its energy would fall if it relaxed along the vector.", "energy_at_the_straight_path's_end_mJ_per_m2": {"r2SCAN": 178, "PBEsol": 165, "RPBE": 140, "LDA": 179}, "perfect_crystal_r2SCAN": {"space_group": "P4/mmm (123)", "unstrained_cell_to_which_the_indices_refer": {"a_ang": 4.051, "b_ang": 4.051, "c_ang": 3.541, "alpha": 90.0, "beta": 90.0, "gamma": 90.0}, "bulk_modulus_at_fixed_shape_and_sites_GPa": 157, "atoms": [{"element": "Cu", "neighbours_ang": "8 Au at 2.690, 4 Cu at 2.864", "bader_charge_e": 0.35}, {"element": "Au", "neighbours_ang": "8 Cu at 2.690, 4 Au at 2.864", "bader_charge_e": -0.35}]}, "run_times": ["r²SCAN relaxation of the perfect crystal, in the DFT code (2 atoms): 34 s on 8 vCPUs (AMD EPYC).", "a search of paths of slip on the learned potential PET-MAD (12 atoms): 21 s on 16 vCPUs (Intel Xeon).", "r²SCAN single points of the perfect crystal, in the DFT code (20 atoms): 114 s on 8 vCPUs (AMD EPYC).", "r²SCAN relaxations and single points along a slip, in the DFT code, 4 runs (20 atoms): 257 to 4,388 s each on 16 vCPUs (AMD EPYC 9755, Intel Xeon, Intel Xeon 6975P-C, Intel Xeon Platinum 8488C).", "PBEsol search for the perfect crystal's volume, in the DFT code (2 atoms): 20 s on 8 vCPUs (Intel Xeon).", "PBEsol single points on r²SCAN's structures, in the DFT code (20 atoms): 499 s on 16 vCPUs (Intel Xeon).", "RPBE search for the perfect crystal's volume, in the DFT code (2 atoms): 28 s on 8 vCPUs (Intel Xeon).", "RPBE single points on r²SCAN's structures, in the DFT code (20 atoms): 503 s on 16 vCPUs (Intel Xeon).", "LDA search for the perfect crystal's volume, in the DFT code (2 atoms): 18 s on 8 vCPUs (Intel Xeon).", "LDA single points on r²SCAN's structures, in the DFT code (20 atoms): 364 s on 16 vCPUs (AMD EPYC)."]}